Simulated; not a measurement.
{"material": "Pnma Ca₂Si(100) on P2₁2₁2₁ KAs(001)", "family": "junctions of semiconductors and insulators", "design": {"substrate": "KAs", "film": "Ca2Si", "fit": 1}, "method": "One abrupt interface between two stoichiometric slabs in vacuum, at 0 K, with the film strained to the substrate. Indices are on the axes of each space group's standard setting. Each crystal was relaxed beforehand in r²SCAN+rVV10 in VASP. The learned potential PET-MAD ranked its faces and endings, and with D3 chose the arrangement, and but for magnetic metals and some other magnets set the film's thinning and inner displacements and each slab's far face, which DFT holds as they are. r²SCAN+rVV10 in our DFT code (PAW, 480 eV, dipole correction) relaxed up to 6 Å on each side of the interface, and the same atoms of each slab alone, for up to three pairs of endings. The values are those of the pair with the highest work of separation less the cost of its two cuts, which is the potential's less what the bare slabs gain in DFT. Band edges are those of the unstrained bulk crystals in HSE06, plus any spin–orbit shift from r²SCAN in VASP, lined up by the atoms' potentials in each slab's middle, and followed to the interface along any field there.", "check_against_measurements": {"summary": "The valence offsets were compared with published measurements on 103 pairs, whatever face was measured, and the conduction offsets on 40, many of them derived from measured gaps. They were 0.91 and 0.93 eV off (root mean square). Half of the valence offsets were within 0.38 eV, but 19 missed by over 1 eV, and the worst by 3.9 eV. Sorted afterwards, those with a face that is said to be made neutral by a partly filled plane, or with a warning of a field, did no better than predicting no change, and those with a gap of over 6 eV were about 1.2 eV off. The work and the dipole are unchecked. About a fifth of the library was added after this comparison: most of its magnets, ordered alloys and semimetals, every crystal of over 24 atoms, and those with Pr, Nd or a noble gas.", "properties": {"valence offset": {"bar": "missed, with a mean error in a change of 0.92 eV, against a bar of 0.35 and 1.76 for predicting no change", "least_change_taken_as_resolved": "0.95 eV"}, "conduction offset": {"bar": "missed, with a mean error in a change of 0.70 eV, against a bar of 0.35 and 1.42 for predicting no change", "least_change_taken_as_resolved": "0.95 eV"}}}, "warnings": ["Nothing tests how far the two crystals would react in time, or whether this interface could be grown. Other faces, endings or oxygen contents can give very different values."], "caution": "Some of these results are doubtful; see the notes after them.", "substrate": {"formula": "KAs", "space_group": "P2_12_12_1", "lattice_lengths_A": [6.401, 6.633, 11.551], "face": "(001)", "cells_in_the_ending": 1, "outer_planes_before_relaxing": "K, As at 1.2 Å, K at 1.5 Å, As at 2.1 Å", "on_the_relaxed_bare_face": "each element's outermost atom lies at a depth of 0.0 Å for K and 1.0 Å for As", "hse06_gap_eV": 1.35, "r2scan_rvv10_gap_without_spin_orbit_coupling_eV": 1.0, "spin_orbit_coupling_included": true, "bare_ionisation_energy_eV": 2.16, "bare_electron_affinity_eV": 0.81}, "film": {"formula": "Ca2Si", "space_group": "Pnma", "lattice_lengths_A": [7.59, 4.809, 8.998], "face": "(100)", "cells_in_the_ending": 1, "outer_planes_before_relaxing": "Ca, Ca at 1.0 Å, Si₂ at 1.8 Å, Ca at 2.5 Å (the cut goes through a plane of Ca₂, and leaves it partly filled, with Ca)", "on_the_relaxed_bare_face": "each element's outermost atom lies at a depth of 0.0 Å for Ca and 1.1 Å for Si", "note": "The lattice lengths are the unstrained crystal's, and the bare levels the strained film's.", "hse06_gap_eV": 0.68, "r2scan_rvv10_gap_without_spin_orbit_coupling_eV": 0.5, "spin_orbit_coupling_included": false, "bare_ionisation_energy_eV": 2.34, "bare_electron_affinity_eV": 1.67}, "fit": "2 cells of Ca₂Si(100) on 2 of KAs(001), with [010] along [110], in 84.9 Å² and 136 atoms; the film is strained by +2.9% and −4.6% in the plane and +0.7% along its normal", "values": {"valence_offset_eV": 1.17, "conduction_offset_eV": 0.5, "work_of_separation_J_per_m2": 0.66, "shortest_distance_across_A": 2.96, "interface_dipole_eV": 1.35, "alignment": "staggered (type II), with the lower conduction edge in KAs and the higher valence edge in Ca₂Si"}, "standard_errors": {"valence_offset_eV": 0.2, "conduction_offset_eV": 0.2, "interface_dipole_eV": 0.2}, "definitions": {"valence_offset_eV": "The film's valence edge less the substrate's.", "conduction_offset_eV": "The film's conduction edge less the substrate's.", "work_of_separation_J_per_m2": "The energy to part the interface into two relaxed slabs, with the film still strained.", "shortest_distance_across_A": "The shortest distance between an atom of the substrate and one of the film.", "interface_dipole_eV": "How far joining raises the film's levels against the substrate's, from where a common vacuum level puts them.", "standard_errors": "Rough allowances for tied endings, a field in a slab, charge in r²SCAN's bands or a semimetal's gap on the k-mesh. They aren't statistical, and leave out the method's own error."}, "search": ["the learned potential PET-MAD, with D3's dispersion, relaxed 32 placings, and has a work of separation of 0.74 J/m² for this one", "KAs ends, before relaxing and in one cell of its face, in K, As at 1.2 Å, K at 1.5 Å, As at 2.1 Å", "Ca₂Si ends, before relaxing and in one cell of its face, in Ca, Ca at 1.0 Å, Si₂ at 1.8 Å, Ca at 2.5 Å (the cut goes through a plane of Ca₂, and leaves it partly filled, with Ca)"], "other_endings": [], "bonding": "shortest distance across 2.96 Å (Ca–As, the film's atom first); contacts within 1.17 times their covalent radii and 0.7 Å of both atoms' shortest: Ca–As 4.7 per nm² at 2.96–3.41 Å, Si–K 3.5 per nm² at 3.40–3.62 Å, Ca–K 9.4 per nm² at 3.42–4.27 Å", "structure": {"cell_A": [[6.401, 6.633, 0.0], [-6.401, 6.633, 0.0], [0.0, 0.0, 60.48]], "symbols": "K As K As As K As K K As K As As K As K K As K As As K As K K As K As As K As K K As K As As K As K K As K As As K As K K As K As As K As K K As K As As K As K Ca Ca Si Si Ca Ca Ca Ca Si Si Ca Ca Ca Ca Si Si Ca Ca Ca Ca Si Si Ca Ca Ca Ca Si Si Ca Ca Ca Ca Si Si Ca Ca Ca Ca Si Si Ca Ca Ca Ca Si Si Ca Ca Ca Ca Si Si Ca Ca Ca Ca Si Si Ca Ca Ca Ca Si Si Ca Ca Ca Ca Si Si Ca Ca", "substrate_atoms": 64, "positions_from_the_learned_potential_A": [[-2.21, 9.1, 7.59], [1.05, 2.15, 8.67], [-0.42, 12.56, 9.06], [-3.74, 7.06, 9.51], [-0.57, 9.53, 10.38], [2.61, 4.04, 10.9], [-2.11, 7.8, 11.26], [-5.29, 7.62, 12.42], [-1.09, 10.97, 13.27], [2.11, 4.49, 14.43], [-2.58, 7.35, 14.78], [0.59, 6.21, 15.37], [-2.61, 10.37, 16.12], [0.62, 2.6, 16.71], [-1.09, 12.09, 17.06], [2.11, 5.62, 18.22], [-2.11, 8.94, 19.04], [1.09, 2.14, 20.21], [-0.62, 12.55, 20.56], [-3.79, 7.05, 21.14], [-0.59, 9.53, 21.9], [2.58, 4.04, 22.48], [-2.11, 7.81, 22.83], [-5.31, 7.65, 24.0], [-1.04, 10.62, 25.01], [2.2, 4.25, 26.12], [-2.63, 7.32, 26.31], [0.51, 6.0, 26.65], [-2.66, 10.35, 28.02], [0.45, 2.44, 28.38], [-0.95, 12.19, 28.58], [2.53, 6.5, 28.99], [-2.21, 2.47, 7.59], [1.05, 8.78, 8.67], [-0.42, 5.92, 9.06], [2.66, 7.06, 9.51], [-0.57, 2.9, 10.38], [-3.79, 4.04, 10.9], [4.29, 7.8, 11.26], [1.11, 7.62, 12.42], [-1.09, 4.33, 13.27], [-4.29, 4.49, 14.43], [3.82, 7.35, 14.78], [-5.81, 6.21, 15.37], [-2.61, 3.74, 16.12], [0.62, 9.23, 16.71], [-1.09, 5.46, 17.06], [-4.29, 5.62, 18.22], [-2.11, 2.3, 19.04], [1.09, 8.78, 20.21], [-0.62, 5.91, 20.56], [2.61, 7.05, 21.14], [-0.59, 2.9, 21.9], [-3.82, 4.04, 22.48], [4.29, 7.81, 22.83], [1.09, 7.65, 24.0], [-1.21, 4.03, 24.92], [2.11, 10.72, 26.21], [3.93, 7.22, 26.11], [-5.69, 6.01, 26.86], [-2.64, 3.48, 27.95], [0.25, 9.23, 28.91], [-1.04, 5.39, 28.41], [-3.82, 6.15, 29.8], [-0.56, 9.84, 52.89], [3.26, 5.83, 52.45], [-3.37, 9.42, 51.75], [1.44, 7.88, 51.38], [-1.3, 7.33, 50.68], [1.08, 4.77, 49.82], [-1.41, 10.75, 49.44], [1.1, 8.11, 48.38], [-1.71, 7.65, 47.7], [3.09, 5.99, 47.65], [2.68, 3.16, 46.94], [0.17, 5.78, 45.93], [-0.52, 9.78, 45.61], [3.37, 5.78, 44.6], [-3.43, 9.56, 43.88], [1.37, 7.91, 43.84], [-1.43, 7.43, 43.12], [1.08, 4.8, 42.11], [-1.43, 10.76, 41.79], [1.08, 8.13, 40.77], [-1.71, 7.65, 40.06], [3.09, 5.99, 40.01], [2.68, 3.16, 39.3], [0.17, 5.78, 38.28], [-0.52, 9.78, 37.97], [3.37, 5.78, 36.95], [-3.43, 9.56, 36.24], [1.37, 7.89, 36.24], [-1.43, 7.44, 35.52], [1.15, 4.77, 34.45], [-1.43, 10.73, 34.14], [0.99, 8.2, 33.15], [-1.78, 7.62, 32.49], [2.98, 6.1, 32.31], [3.04, 3.24, 31.24], [0.08, 5.49, 31.12], [-3.77, 6.52, 52.89], [0.06, 2.51, 52.45], [-0.17, 12.74, 51.75], [-1.76, 4.56, 51.38], [1.9, 10.64, 50.68], [4.28, 8.09, 49.82], [-4.61, 7.43, 49.44], [-2.1, 4.8, 48.38], [1.49, 10.97, 47.7], [-0.11, 2.67, 47.65], [5.88, 6.47, 46.94], [3.37, 9.1, 45.93], [-3.72, 6.47, 45.61], [0.17, 2.46, 44.6], [-0.23, 12.88, 43.88], [-1.83, 4.59, 43.84], [1.77, 10.75, 43.12], [4.28, 8.12, 42.11], [-4.63, 7.44, 41.79], [-2.12, 4.81, 40.77], [1.49, 10.97, 40.06], [-0.11, 2.67, 40.01], [5.88, 6.47, 39.3], [3.37, 9.1, 38.28], [-3.72, 6.47, 37.97], [0.17, 2.46, 36.95], [-0.23, 12.88, 36.24], [-1.83, 4.58, 36.31], [1.75, 10.75, 35.53], [4.29, 8.05, 34.43], [-4.61, 7.5, 33.96], [-2.2, 4.86, 33.38], [1.49, 10.98, 32.52], [-0.05, 2.7, 32.26], [5.82, 6.26, 31.47], [3.66, 9.24, 30.94]], "relaxed_positions_A": [[-2.21, 9.1, 7.59], [1.05, 2.15, 8.67], [-0.42, 12.56, 9.06], [-3.74, 7.06, 9.51], [-0.57, 9.53, 10.38], [2.61, 4.04, 10.9], [-2.11, 7.8, 11.26], [-5.29, 7.62, 12.42], [-1.09, 10.97, 13.27], [2.11, 4.49, 14.43], [-2.58, 7.35, 14.78], [0.59, 6.21, 15.37], [-2.61, 10.37, 16.12], [0.62, 2.6, 16.71], [-1.09, 12.09, 17.06], [2.11, 5.62, 18.22], [-2.11, 8.94, 19.04], [1.09, 2.14, 20.21], [-0.62, 12.55, 20.56], [-3.79, 7.05, 21.14], [-0.59, 9.53, 21.9], [2.58, 4.04, 22.48], [-2.11, 7.81, 22.83], [-5.31, 7.65, 24.0], [-1.04, 10.57, 25.05], [2.2, 4.24, 26.07], [-2.63, 7.31, 26.32], [0.5, 5.96, 26.61], [-2.68, 10.35, 27.99], [0.46, 2.43, 28.35], [-0.98, 12.17, 28.56], [2.51, 6.52, 28.92], [-2.21, 2.47, 7.59], [1.05, 8.78, 8.67], [-0.42, 5.92, 9.06], [2.66, 7.06, 9.51], [-0.57, 2.9, 10.38], [-3.79, 4.04, 10.9], [4.29, 7.8, 11.26], [1.11, 7.62, 12.42], [-1.09, 4.33, 13.27], [-4.29, 4.49, 14.43], [3.82, 7.35, 14.78], [-5.81, 6.21, 15.37], [-2.61, 3.74, 16.12], [0.62, 9.23, 16.71], [-1.09, 5.46, 17.06], [-4.29, 5.62, 18.22], [-2.11, 2.3, 19.04], [1.09, 8.78, 20.21], [-0.62, 5.91, 20.56], [2.61, 7.05, 21.14], [-0.59, 2.9, 21.9], [-3.82, 4.04, 22.48], [4.29, 7.81, 22.83], [1.09, 7.65, 24.0], [-1.25, 4.02, 24.9], [2.1, 10.72, 26.21], [3.95, 7.18, 26.07], [-5.69, 6.0, 26.86], [-2.65, 3.44, 27.94], [0.21, 9.28, 29.12], [-1.03, 5.36, 28.39], [-3.77, 6.15, 29.85], [-0.54, 9.83, 52.95], [3.28, 5.81, 52.51], [-3.35, 9.41, 51.81], [1.46, 7.86, 51.43], [-1.28, 7.31, 50.74], [1.1, 4.76, 49.88], [-1.39, 10.73, 49.5], [1.12, 8.1, 48.44], [-1.69, 7.64, 47.76], [3.11, 5.98, 47.71], [2.7, 3.14, 47.0], [0.19, 5.77, 45.99], [-0.5, 9.77, 45.67], [3.39, 5.76, 44.66], [-3.41, 9.55, 43.94], [1.39, 7.89, 43.9], [-1.41, 7.42, 43.18], [1.1, 4.79, 42.17], [-1.41, 10.74, 41.85], [1.1, 8.11, 40.83], [-1.69, 7.64, 40.12], [3.11, 5.98, 40.07], [2.7, 3.14, 39.36], [0.19, 5.77, 38.34], [-0.5, 9.77, 38.03], [3.39, 5.76, 37.01], [-3.41, 9.55, 36.3], [1.4, 7.86, 36.25], [-1.43, 7.43, 35.54], [1.15, 4.77, 34.52], [-1.44, 10.76, 34.15], [0.99, 8.2, 33.18], [-1.79, 7.64, 32.5], [2.98, 6.12, 32.27], [2.99, 3.24, 31.28], [0.09, 5.5, 31.12], [-3.75, 6.51, 52.95], [0.08, 2.49, 52.51], [-0.15, 12.72, 51.81], [-1.74, 4.55, 51.43], [1.92, 10.63, 50.74], [4.3, 8.08, 49.88], [-4.59, 7.42, 49.5], [-2.08, 4.78, 48.44], [1.51, 10.96, 47.76], [-0.09, 2.66, 47.71], [5.9, 6.46, 47.0], [3.39, 9.09, 45.99], [-3.7, 6.45, 45.67], [0.19, 2.44, 44.66], [-0.21, 12.86, 43.94], [-1.81, 4.58, 43.9], [1.79, 10.74, 43.18], [4.3, 8.11, 42.17], [-4.61, 7.43, 41.85], [-2.1, 4.8, 40.83], [1.51, 10.96, 40.12], [-0.09, 2.66, 40.07], [5.9, 6.46, 39.36], [3.39, 9.09, 38.34], [-3.7, 6.45, 38.03], [0.19, 2.44, 37.01], [-0.21, 12.86, 36.3], [-1.79, 4.55, 36.3], [1.76, 10.75, 35.55], [4.29, 8.05, 34.5], [-4.64, 7.49, 34.0], [-2.2, 4.86, 33.38], [1.48, 10.98, 32.53], [-0.06, 2.71, 32.24], [5.82, 6.27, 31.45], [3.64, 9.19, 30.98]], "largest_force_eV_per_A": 0.028}, "notes_on_the_results": {"warnings": ["Ca₂Si's bare levels, and so the dipole, are those of its partly filled plane, and may be far from a real surface's. So may the line-up, where the crystals hardly bond.", "In r²SCAN's narrower gaps the two crystals' bands overlap, so charge that passes between them may make the offsets too small.", "The joined cell has rearranged, moving an atom of K in KAs by 1.3 Å, and another search could end elsewhere."]}, "run_times": ["structure search with the learned potential PET-MAD and D3 (136 atoms): 175 s on 16 vCPUs (Intel Xeon).", "r²SCAN+rVV10 potentials and edges of a bulk crystal in our DFT code, 2 runs (12 to 16 atoms): 7 to 16 s each on 16 vCPUs (AMD EPYC, Intel Xeon).", "HSE06 band edges of a bulk crystal in our DFT code, 2 runs (12 to 16 atoms): 13 to 19 s each on 16 vCPUs (AMD EPYC, Intel Xeon).", "r²SCAN+rVV10 relaxation of a slab in our DFT code, 3 runs (64 to 136 atoms): 51 to 1,571 s each on 16 vCPUs (AMD EPYC, Intel Xeon).", "r²SCAN+rVV10 single point of a slab in our DFT code, 3 runs (64 to 136 atoms): 22 to 138 s each on 16 vCPUs (AMD EPYC)."]}